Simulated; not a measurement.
{"formula": "Y6CrO12", "space_group": "R-3", "property": "effective masses", "method": {"name": "r²SCAN without spin–orbit coupling or phonons, as the bare bands' conductivity masses, averaged over each edge's carriers at 300 K", "program": "The DFT code and BoltzTraP2 26.3.1"}, "notes": ["A carrier's mass is the harmonic mean over directions.", "The distance to the next band is the least at one k-point, among the states within 0.1 eV of the edge.", "Coordinates of k are in the reciprocal axes of the conventional cell."], "caution": "Some of these results are doubtful; see the notes after them.", "values": {"electron_mass_mₑ": 7.8, "electron_masses_by_direction_mₑ": {"in the ab plane": 14, "along c": 4.2}, "electron_density_of_states_mass_mₑ": 12, "effective_density_of_conduction_states_at_300_K_per_cm3": 1.1e+21, "conduction_bottom_at": "zone-boundary point k = (0.5, 0.5, 0)", "distance_to_the_next_conduction_band_eV": 0.0, "hole_mass_mₑ": 3.7, "hole_masses_by_direction_mₑ": {"in the ab plane": 3.2, "along c": 5.7}, "hole_density_of_states_mass_mₑ": 10, "effective_density_of_valence_states_at_300_K_per_cm3": 8.5e+20, "valence_top_at": "near k = (0.01, 0.4, 0.22)", "distance_to_the_next_valence_band_eV": 0.0}, "structure": {"cell": {"a": 9.651, "c": 9.282}, "sites": [["Y", "18f", 0.0459, 0.2577, 0.6455], ["Cr", "3a", 0, 0, 0], ["O", "18f", 0.0339, 0.2252, 0.4019], ["O", "18f", 0.041, 0.178, 0.8907]], "relaxed_in": "r²SCAN", "starting_structure": "a guess, made by putting other elements into another crystal's structure, and relaxing or resizing it with learned potentials"}, "ground_state": {"method": "r²SCAN", "program": "dft", "energy_above_hull_meV_per_atom": 88, "magnetic_order": "none"}, "notes_on_the_results": {"notes": ["The gap of these bands, 0.95 eV, is well under HSE06's with spin–orbit coupling, 1.85, but HSE06 can overstate the gaps of such compounds, so either may be the nearer.", "The remaining notes are on the crystal's structure and ground state.", "At its size, the gap in r²SCAN is typically 20 to 40% too narrow, by our tests, and can be under half the real one."], "on_the_method": {"known_error": "We have no test on bands as narrow as its electrons' and holes', whose masses depend strongly on the functional, and whose real carriers often hop as small polarons."}}, "run_times": {"this_property": ["r²SCAN single point with band energies, 5 runs (19 atoms, 100 k-points): from 8 s (bands at 46 k-points) to 28 s (bands at 320 k-points) on 16 vCPUs (AMD EPYC), summing to 1.8 min.", "r²SCAN single point with band energies (19 atoms, 100 k-points, bands at 1 k-point): 11 s on 4 vCPUs (AMD EPYC).", "BoltzTraP2, band interpolation and Boltzmann transport (19 atoms, 9 bands, 564 irreducible k-points): 8 s on 4 vCPUs (Intel Xeon).", "Together these used 30 vCPU-minutes."]}}